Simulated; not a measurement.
{"material": "P-1 CaGe₂O₅(010) on P4/nmm BiOBr(001)", "family": "junctions of semiconductors and insulators", "design": {"substrate": "BiOBr", "film": "CaGe2O5", "fit": 1}, "method": "One abrupt interface between two stoichiometric slabs in vacuum, at 0 K, with the film strained to the substrate. Indices are on the axes of each space group's standard setting. Each crystal was relaxed beforehand in r²SCAN+rVV10 in VASP. The learned potential PET-MAD ranked its faces and endings, and with D3 chose the arrangement, and but for magnetic metals and some other magnets set the film's thinning and inner displacements and each slab's far face, which DFT holds as they are. r²SCAN+rVV10 in our DFT code (PAW, 480 eV, dipole correction) relaxed up to 6 Å on each side of the interface, and the same atoms of each slab alone, for up to three pairs of endings. The values are those of the pair with the highest work of separation less the cost of its two cuts, which is the potential's. Band edges are those of the unstrained bulk crystals in HSE06, plus any spin–orbit shift, lined up by the atoms' potentials in each slab's middle, and followed to the interface along any field there. The spin–orbit shifts of BiOBr are HSE06's own, on that build. They're how far the whole zone's edges move, against the mean potential, when the coupling is turned on. The spin–orbit shifts of CaGe₂O₅ are from r²SCAN in VASP.", "check_against_measurements": {"summary": "The valence offsets were compared with published measurements on 103 pairs, whatever face was measured, and the conduction offsets on 40, many of them derived from measured gaps. They were 0.91 and 0.93 eV off (root mean square). Half of the valence offsets were within 0.38 eV, but 19 missed by over 1 eV, and the worst by 3.9 eV. Sorted afterwards, those with a face that is said to be made neutral by a partly filled plane, or with a warning of a field, did no better than predicting no change, and those with a gap of over 6 eV were about 1.2 eV off. The work and the dipole are unchecked. About a fifth of the library was added after this comparison: most of its magnets, ordered alloys and semimetals, every crystal of over 24 atoms, and those with Pr, Nd or a noble gas.", "properties": {"valence offset": {"bar": "missed, with a mean error in a change of 0.92 eV, against a bar of 0.35 and 1.76 for predicting no change", "least_change_taken_as_resolved": "0.95 eV"}, "conduction offset": {"bar": "missed, with a mean error in a change of 0.70 eV, against a bar of 0.35 and 1.42 for predicting no change", "least_change_taken_as_resolved": "0.95 eV"}}}, "warnings": ["Nothing tests how far the two crystals would react in time, or whether this interface could be grown. Other faces, endings or oxygen contents can give very different values."], "caution": "Some of these results are doubtful; see the notes after them.", "substrate": {"formula": "BiOBr", "space_group": "P4/nmm", "lattice_lengths_A": [3.926, 3.926, 8.146], "face": "(001)", "cells_in_the_ending": 1, "outer_planes_before_relaxing": "Br, Bi at 1.5 Å, O₂ at 2.8 Å", "on_the_relaxed_bare_face": "each element's outermost atom lies at a depth of 0.0 Å for Br, 1.6 Å for Bi and 2.8 Å for O", "hse06_gap_eV": 2.68, "r2scan_rvv10_gap_without_spin_orbit_coupling_eV": 2.52, "spin_orbit_coupling_included": true, "bare_ionisation_energy_eV": 7.83, "bare_electron_affinity_eV": 5.15}, "film": {"formula": "CaGe2O5", "space_group": "P-1", "lattice_lengths_A": [5.413, 5.526, 6.858], "face": "(010)", "cells_in_the_ending": 1, "outer_planes_before_relaxing": "O, CaGeO at 1.6 Å, O at 2.0 Å, O₂ at 2.7 Å (the cut goes through a plane of CaGeO₂, and leaves it partly filled, with O)", "on_the_relaxed_bare_face": "each element's outermost atom lies at a depth of 0.0 Å for O, 1.1 Å for Ca and 1.2 Å for Ge", "note": "The lattice lengths are the unstrained crystal's, and the bare levels the strained film's.", "hse06_gap_eV": 4.67, "r2scan_rvv10_gap_without_spin_orbit_coupling_eV": 3.48, "spin_orbit_coupling_included": true, "bare_ionisation_energy_eV": 8.73, "bare_electron_affinity_eV": 4.06}, "fit": "2 cells of CaGe₂O₅(010) on 5 of BiOBr(001), with [100] along [110], in 77.1 Å² and 218 atoms; the film is strained by +3.5% and +2.4% in the plane and −1.5% along its normal", "values": {"valence_offset_eV": -1.57, "conduction_offset_eV": 0.42, "work_of_separation_J_per_m2": 0.38, "shortest_distance_across_A": 2.34, "interface_dipole_eV": -0.67, "alignment": "straddling (type I), with the lower conduction edge in BiOBr and the higher valence edge in BiOBr"}, "standard_errors": {}, "definitions": {"valence_offset_eV": "The film's valence edge less the substrate's.", "conduction_offset_eV": "The film's conduction edge less the substrate's.", "work_of_separation_J_per_m2": "The energy to part the interface into two relaxed slabs, with the film still strained.", "shortest_distance_across_A": "The shortest distance between an atom of the substrate and one of the film.", "interface_dipole_eV": "How far joining raises the film's levels against the substrate's, from where a common vacuum level puts them."}, "search": ["the learned potential PET-MAD, with D3's dispersion, relaxed 32 placings, and has a work of separation of 0.39 J/m² for this one", "BiOBr ends, before relaxing and in one cell of its face, in Br, Bi at 1.5 Å, O₂ at 2.8 Å", "CaGe₂O₅ ends, before relaxing and in one cell of its face, in O, CaGeO at 1.6 Å, O at 2.0 Å, O₂ at 2.7 Å (the cut goes through a plane of CaGeO₂, and leaves it partly filled, with O)"], "other_endings": [], "bonding": "shortest distance across 2.34 Å (O–Bi, the film's atom first); contacts within 1.17 times their covalent radii and 0.7 Å of both atoms' shortest: O–Bi 1.3 per nm² at 2.34 Å, Ca–Br 2.6 per nm² at 2.89–2.94 Å", "structure": {"cell_A": [[3.926, 3.926, 0.0], [-11.777, 7.851, 0.0], [0.0, 0.0, 57.6]], "symbols": "Br Bi O O Bi Br Br Bi O O Bi Br Br Bi O O Bi Br Br Bi O O Bi Br Br Bi O O Bi Br Br Bi O O Bi Br Br Bi O O Bi Br Br Bi O O Bi Br Br Bi O O Bi Br Br Bi O O Bi Br Br Bi O O Bi Br Br Bi O O Bi Br Br Bi O O Bi Br Br Bi O O Bi Br Br Bi O O Bi Br O Ca Ge O O O O Ge Ge O O O O Ge Ca O O Ca Ge O O O O Ge Ge O O O O Ge Ca O O Ca Ge O O O O Ge Ge O O O O Ge Ca O O Ca Ge O O O O Ge Ge O O O O Ge Ca O O Ca Ge O O O O Ge Ge O O O O Ge Ca O O Ca Ge O O O O Ge Ge O O O O Ge Ca O O Ca Ge O O O O Ge Ge O O O O Ge Ca O O Ca Ge O O O O Ge Ge O O O O Ge Ca O", "substrate_atoms": 90, "positions_from_the_learned_potential_A": [[-5.89, 7.86, 7.0], [-7.86, 9.81, 8.59], [-7.85, 7.85, 9.83], [-5.89, 9.82, 9.83], [-5.89, 7.85, 11.08], [-7.85, 9.81, 12.62], [-5.89, 7.85, 15.17], [-7.85, 9.81, 16.72], [-7.85, 7.85, 17.97], [-5.89, 9.81, 17.97], [-5.89, 7.85, 19.21], [-7.85, 9.81, 20.76], [-5.89, 7.85, 23.32], [-7.9, 9.87, 24.86], [-7.85, 7.84, 26.07], [-5.89, 9.79, 26.08], [-5.89, 7.83, 27.28], [-7.69, 9.64, 28.97], [-1.97, 3.93, 7.0], [-3.93, 5.89, 8.59], [-3.93, 3.93, 9.83], [-1.97, 5.89, 9.83], [-1.97, 3.93, 11.08], [-3.93, 5.89, 12.62], [-1.96, 3.93, 15.17], [-3.93, 5.89, 16.72], [-3.93, 3.93, 17.97], [-1.96, 5.89, 17.97], [-1.96, 3.93, 19.21], [-3.93, 5.89, 20.76], [-1.96, 3.93, 23.32], [-3.93, 5.86, 24.86], [-3.96, 3.92, 26.14], [-1.98, 5.88, 26.11], [-1.97, 3.94, 27.3], [-4.05, 5.76, 28.9], [-5.89, 3.93, 7.0], [-7.86, 5.89, 8.59], [-3.93, 7.85, 9.83], [-5.89, 5.89, 9.83], [-5.89, 3.93, 11.08], [-7.85, 5.89, 12.62], [-1.96, 7.85, 15.17], [-7.85, 5.89, 16.72], [-3.93, 7.85, 17.97], [-5.89, 5.89, 17.97], [-1.96, 7.85, 19.21], [-7.85, 5.89, 20.76], [-1.96, 7.85, 23.32], [-7.86, 5.86, 24.82], [-3.95, 7.83, 26.08], [-5.92, 5.84, 26.1], [-5.92, 3.95, 27.41], [-7.99, 5.92, 28.92], [-9.82, 7.86, 7.0], [-0.01, 1.96, 8.59], [-0.0, 0.0, 9.83], [1.96, 1.96, 9.83], [-9.82, 7.85, 11.08], [0.0, 1.96, 12.62], [-9.81, 7.85, 15.17], [0.0, 1.96, 16.72], [0.0, 0.0, 17.97], [1.96, 1.96, 17.97], [-9.81, 7.85, 19.21], [0.0, 1.96, 20.76], [-9.81, 7.85, 23.32], [0.0, 1.99, 24.95], [-11.72, 7.85, 26.12], [-9.76, 9.82, 26.15], [-9.8, 7.84, 27.27], [0.14, 2.09, 28.84], [1.96, 3.93, 7.0], [-0.01, 5.89, 8.59], [-0.0, 3.93, 9.83], [-1.97, 1.96, 9.83], [1.96, 3.93, 11.08], [0.0, 5.89, 12.62], [1.96, 3.93, 15.17], [0.0, 5.89, 16.72], [0.0, 3.93, 17.97], [-1.96, 1.96, 17.97], [1.96, 3.93, 19.21], [0.0, 5.89, 20.76], [1.96, 3.93, 23.32], [0.04, 5.86, 24.9], [0.01, 3.97, 26.16], [-1.96, 2.02, 26.14], [1.98, 3.91, 27.66], [-0.0, 5.94, 28.91], [-1.95, 7.12, 50.6], [-3.49, 8.33, 49.45], [-0.82, 6.6, 49.44], [-2.95, 2.88, 49.44], [-0.82, 4.88, 48.96], [-5.41, 3.79, 48.15], [-6.45, 6.2, 48.47], [-1.95, 3.68, 48.09], [-4.98, 5.55, 47.66], [-3.22, 5.15, 47.72], [-4.31, 7.39, 47.29], [-2.92, 2.47, 46.72], [-1.07, 4.31, 46.4], [0.67, 4.69, 46.36], [-2.13, 6.61, 46.28], [-5.69, 5.21, 46.04], [-4.58, 8.56, 44.69], [-2.12, 3.09, 44.5], [-4.9, 5.12, 44.5], [-3.17, 5.49, 44.49], [-5.05, 3.4, 44.1], [-5.79, 6.29, 43.52], [-1.01, 4.75, 43.31], [-2.22, 6.13, 42.95], [-5.16, 8.09, 42.95], [-3.42, 7.51, 42.6], [-2.57, 2.04, 42.38], [-3.31, 4.93, 41.8], [-1.26, 6.77, 41.41], [-3.46, 3.21, 41.4], [-6.25, 5.24, 41.4], [-5.74, 7.62, 41.21], [-2.74, 3.2, 39.79], [-2.24, 5.58, 39.61], [-5.03, 7.61, 39.61], [-3.3, 7.98, 39.6], [-5.18, 5.89, 39.21], [-0.02, 4.86, 38.63], [-1.14, 7.24, 38.42], [-6.27, 4.69, 38.06], [-3.32, 2.73, 38.06], [-7.47, 6.07, 37.7], [-2.7, 4.53, 37.49], [-3.44, 7.42, 36.9], [-5.31, 5.33, 36.52], [-3.58, 5.7, 36.5], [-0.48, 3.81, 36.5], [0.03, 6.19, 36.3], [-2.8, 5.6, 34.97], [-2.42, 8.08, 34.75], [-3.25, 2.18, 34.66], [-1.5, 2.58, 34.64], [0.39, 4.4, 34.31], [-4.18, 3.39, 33.73], [-5.27, 5.63, 33.31], [-6.49, 7.08, 32.96], [-3.51, 5.22, 33.36], [-2.06, 4.56, 32.57], [-3.05, 6.97, 32.85], [-7.7, 5.89, 32.14], [-5.46, 7.83, 31.56], [-3.65, 8.1, 31.58], [-0.98, 6.32, 31.59], [-2.4, 7.75, 30.47], [-7.84, 11.04, 50.6], [2.4, 4.4, 49.45], [-6.71, 10.53, 49.44], [-8.83, 6.81, 49.44], [-6.71, 8.8, 48.96], [-11.3, 7.72, 48.15], [-0.56, 2.28, 48.47], [-7.84, 7.61, 48.09], [0.91, 1.62, 47.66], [-9.11, 9.08, 47.72], [1.58, 3.47, 47.29], [-8.81, 6.39, 46.72], [-6.95, 8.23, 46.4], [-5.22, 8.61, 46.36], [-8.01, 10.53, 46.28], [0.2, 1.28, 46.04], [1.31, 4.63, 44.69], [-8.01, 7.02, 44.5], [0.98, 1.2, 44.5], [-9.06, 9.42, 44.49], [-10.94, 7.32, 44.1], [0.1, 2.36, 43.52], [-6.9, 8.68, 43.31], [-8.11, 10.05, 42.95], [0.73, 4.16, 42.95], [2.47, 3.58, 42.6], [-8.46, 5.97, 42.38], [-9.2, 8.86, 41.8], [-7.15, 10.69, 41.41], [-9.35, 7.13, 41.4], [-0.36, 1.32, 41.4], [0.14, 3.7, 41.21], [-8.63, 7.13, 39.79], [-8.13, 9.51, 39.61], [0.86, 3.69, 39.61], [2.59, 4.06, 39.6], [0.71, 1.96, 39.21], [-5.91, 8.78, 38.63], [-7.03, 11.17, 38.42], [-0.38, 0.77, 38.06], [-9.21, 6.65, 38.06], [-1.58, 2.15, 37.7], [-8.59, 8.46, 37.49], [2.45, 3.5, 36.9], [0.58, 1.41, 36.52], [-9.47, 9.62, 36.5], [-6.37, 7.73, 36.5], [-5.85, 10.12, 36.28], [-8.72, 9.62, 34.92], [3.48, 4.19, 34.63], [-9.1, 6.13, 34.65], [-7.37, 6.52, 34.64], [-5.49, 8.35, 34.27], [-9.98, 7.33, 33.66], [0.68, 1.74, 33.26], [-0.7, 3.17, 32.98], [-9.33, 9.21, 33.27], [-7.8, 8.51, 32.57], [2.92, 3.05, 32.56], [-1.82, 1.93, 32.16], [0.19, 4.0, 31.65], [1.96, 4.21, 31.52], [-6.37, 10.01, 31.59], [2.46, 3.97, 29.93]], "relaxed_positions_A": [[-5.89, 7.86, 7.0], [-7.86, 9.81, 8.59], [-7.85, 7.85, 9.83], [-5.89, 9.82, 9.83], [-5.89, 7.85, 11.08], [-7.85, 9.81, 12.62], [-5.89, 7.85, 15.17], [-7.85, 9.81, 16.72], [-7.85, 7.85, 17.97], [-5.89, 9.81, 17.97], [-5.89, 7.85, 19.21], [-7.85, 9.81, 20.76], [-5.89, 7.85, 23.32], [-7.89, 9.86, 24.84], [-7.86, 7.83, 26.06], [-5.89, 9.79, 26.07], [-5.89, 7.83, 27.26], [-7.71, 9.63, 28.98], [-1.97, 3.93, 7.0], [-3.93, 5.89, 8.59], [-3.93, 3.93, 9.83], [-1.97, 5.89, 9.83], [-1.97, 3.93, 11.08], [-3.93, 5.89, 12.62], [-1.96, 3.93, 15.17], [-3.93, 5.89, 16.72], [-3.93, 3.93, 17.97], [-1.96, 5.89, 17.97], [-1.96, 3.93, 19.21], [-3.93, 5.89, 20.76], [-1.96, 3.93, 23.32], [-3.92, 5.86, 24.84], [-3.96, 3.92, 26.13], [-1.98, 5.88, 26.1], [-1.97, 3.95, 27.29], [-4.06, 5.77, 28.91], [-5.89, 3.93, 7.0], [-7.86, 5.89, 8.59], [-3.93, 7.85, 9.83], [-5.89, 5.89, 9.83], [-5.89, 3.93, 11.08], [-7.85, 5.89, 12.62], [-1.96, 7.85, 15.17], [-7.85, 5.89, 16.72], [-3.93, 7.85, 17.97], [-5.89, 5.89, 17.97], [-1.96, 7.85, 19.21], [-7.85, 5.89, 20.76], [-1.96, 7.85, 23.32], [-7.86, 5.86, 24.8], [-3.95, 7.83, 26.08], [-5.92, 5.84, 26.09], [-5.92, 3.94, 27.38], [-8.01, 5.91, 28.94], [-9.82, 7.86, 7.0], [-0.01, 1.96, 8.59], [-0.0, 0.0, 9.83], [1.96, 1.96, 9.83], [-9.82, 7.85, 11.08], [0.0, 1.96, 12.62], [-9.81, 7.85, 15.17], [0.0, 1.96, 16.72], [0.0, 0.0, 17.97], [1.96, 1.96, 17.97], [-9.81, 7.85, 19.21], [0.0, 1.96, 20.76], [-9.81, 7.85, 23.32], [0.0, 1.99, 24.94], [-11.73, 7.85, 26.11], [-9.77, 9.82, 26.14], [-9.8, 7.84, 27.24], [0.16, 2.08, 28.84], [1.96, 3.93, 7.0], [-0.01, 5.89, 8.59], [-0.0, 3.93, 9.83], [-1.97, 1.96, 9.83], [1.96, 3.93, 11.08], [0.0, 5.89, 12.62], [1.96, 3.93, 15.17], [0.0, 5.89, 16.72], [0.0, 3.93, 17.97], [-1.96, 1.96, 17.97], [1.96, 3.93, 19.21], [0.0, 5.89, 20.76], [1.96, 3.93, 23.32], [0.04, 5.86, 24.89], [0.01, 3.96, 26.16], [-1.96, 2.03, 26.13], [1.99, 3.91, 27.62], [-0.0, 5.93, 28.9], [-1.94, 7.12, 50.6], [-3.47, 8.33, 49.45], [-0.8, 6.61, 49.43], [-2.93, 2.89, 49.43], [-0.81, 4.88, 48.96], [-5.4, 3.8, 48.14], [-6.44, 6.21, 48.46], [-1.94, 3.69, 48.08], [-4.97, 5.55, 47.65], [-3.2, 5.16, 47.71], [-4.29, 7.4, 47.29], [-2.91, 2.47, 46.71], [-1.05, 4.31, 46.39], [0.69, 4.69, 46.35], [-2.11, 6.61, 46.28], [-5.67, 5.22, 46.03], [-4.57, 8.57, 44.68], [-2.11, 3.1, 44.5], [-4.89, 5.13, 44.5], [-3.16, 5.5, 44.48], [-5.04, 3.4, 44.09], [-5.78, 6.3, 43.51], [-1.0, 4.76, 43.3], [-2.21, 6.13, 42.94], [-5.15, 8.1, 42.94], [-3.41, 7.51, 42.59], [-2.56, 2.05, 42.37], [-3.3, 4.94, 41.79], [-1.25, 6.77, 41.4], [-3.45, 3.21, 41.39], [-6.23, 5.25, 41.39], [-5.73, 7.63, 41.2], [-2.73, 3.21, 39.79], [-2.23, 5.59, 39.6], [-5.02, 7.62, 39.6], [-3.29, 7.99, 39.59], [-5.17, 5.89, 39.2], [-0.01, 4.86, 38.62], [-1.13, 7.25, 38.41], [-6.26, 4.7, 38.05], [-3.31, 2.73, 38.05], [-7.46, 6.08, 37.69], [-2.69, 4.54, 37.48], [-3.42, 7.43, 36.9], [-5.3, 5.34, 36.51], [-3.57, 5.7, 36.5], [-0.47, 3.81, 36.5], [0.05, 6.19, 36.31], [-2.8, 5.61, 34.96], [-2.43, 8.1, 34.73], [-3.24, 2.19, 34.66], [-1.5, 2.6, 34.64], [0.4, 4.41, 34.33], [-4.18, 3.41, 33.75], [-5.27, 5.65, 33.32], [-6.49, 7.09, 32.96], [-3.52, 5.24, 33.35], [-2.07, 4.55, 32.57], [-3.05, 6.97, 32.84], [-7.69, 5.89, 32.16], [-5.45, 7.85, 31.57], [-3.64, 8.12, 31.57], [-0.98, 6.32, 31.6], [-2.37, 7.77, 30.49], [-7.83, 11.05, 50.6], [2.42, 4.41, 49.45], [-6.69, 10.53, 49.43], [-8.82, 6.81, 49.43], [-6.7, 8.81, 48.96], [-11.29, 7.72, 48.14], [-0.55, 2.28, 48.46], [-7.83, 7.62, 48.08], [0.92, 1.63, 47.65], [-9.09, 9.08, 47.71], [1.59, 3.47, 47.29], [-8.8, 6.4, 46.71], [-6.94, 8.24, 46.39], [-5.2, 8.62, 46.35], [-8.0, 10.54, 46.28], [0.21, 1.29, 46.03], [1.32, 4.64, 44.68], [-8.0, 7.02, 44.5], [1.0, 1.2, 44.5], [-9.05, 9.42, 44.48], [-10.93, 7.33, 44.09], [0.11, 2.37, 43.51], [-6.89, 8.68, 43.3], [-8.1, 10.06, 42.94], [0.74, 4.17, 42.94], [2.48, 3.59, 42.59], [-8.45, 5.97, 42.37], [-9.19, 8.86, 41.79], [-7.14, 10.7, 41.4], [-9.33, 7.14, 41.39], [-0.34, 1.32, 41.39], [0.16, 3.7, 41.2], [-8.62, 7.13, 39.79], [-8.12, 9.51, 39.6], [0.87, 3.69, 39.6], [2.6, 4.06, 39.59], [0.72, 1.97, 39.2], [-5.9, 8.79, 38.62], [-7.01, 11.18, 38.41], [-0.37, 0.77, 38.05], [-9.2, 6.66, 38.05], [-1.57, 2.15, 37.69], [-8.57, 8.46, 37.48], [2.46, 3.5, 36.9], [0.59, 1.41, 36.51], [-9.46, 9.63, 36.5], [-6.36, 7.74, 36.5], [-5.83, 10.12, 36.29], [-8.72, 9.64, 34.91], [3.47, 4.2, 34.61], [-9.09, 6.15, 34.65], [-7.36, 6.54, 34.65], [-5.48, 8.36, 34.28], [-9.98, 7.35, 33.67], [0.68, 1.75, 33.26], [-0.71, 3.16, 32.97], [-9.33, 9.22, 33.27], [-7.78, 8.52, 32.58], [2.92, 3.05, 32.55], [-1.82, 1.92, 32.18], [0.18, 4.0, 31.66], [1.95, 4.2, 31.51], [-6.38, 10.01, 31.57], [2.43, 3.99, 29.92]], "largest_force_eV_per_A": 0.029}, "notes_on_the_results": {"warnings": ["CaGe₂O₅'s bare levels, and so the dipole, are those of its partly filled plane, and may be far from a real surface's. So may the line-up, where the crystals hardly bond.", "The comparison with measurements had no search of the whole zone, and took every spin–orbit shift from r²SCAN, so it doesn't test how the edges of BiOBr are found here."]}, "run_times": ["structure search with the learned potential PET-MAD and D3 (218 atoms): 698 s on 16 vCPUs (AMD EPYC).", "r²SCAN+rVV10 potentials and edges of a bulk crystal in our DFT code, 2 runs (6 to 16 atoms): 6 to 7 s each on 16 vCPUs (AMD EPYC).", "HSE06 band edges of a bulk crystal in our DFT code, 2 runs (6 to 16 atoms): 8 to 16 s each on 16 vCPUs (AMD EPYC).", "r²SCAN+rVV10 relaxation of a slab in our DFT code, 3 runs (90 to 218 atoms): 97 to 1,247 s each on 16 vCPUs (AMD EPYC, Intel Xeon).", "r²SCAN+rVV10 single point of a slab in our DFT code, 3 runs (90 to 218 atoms): 49 to 308 s each on 16 vCPUs (AMD EPYC, Intel Xeon).", "HSE06 band edges of BiOBr, at listed points and over the zone, in our DFT code (6 atoms): 13 s on 16 vCPUs (AMD EPYC).", "HSE06 band edges of BiOBr over the zone, without and with spin–orbit coupling, each started from r²SCAN, in our DFT code (6 atoms): 175 s on 16 vCPUs (Intel Xeon).", "HSE06 band edges of CaGe₂O₅, at listed points and over the zone, in our DFT code (16 atoms): 20 s on 16 vCPUs (Intel Xeon)."]}